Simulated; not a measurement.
{"formula": "Ba2YO3Br", "space_group": "P4/nmm", "property": "phonon spectrum", "method": {"name": "harmonic phonons by finite displacements in r²SCAN", "program": "Our DFT code for the forces and phonopy 4.13 for the interpolation, with our own scripts for the force constants and sums", "known_error": "In our tests of r²SCAN, 11 of 136 crystals with a measured structure had an imaginary mode, and in 7 crystals whose lowest mode was at 20i to 73i cm⁻¹, VASP's lay within 9 cm⁻¹ of it."}, "notes": ["The force constants are from frozen waves at 8 distinct wavevectors, on a superlattice that is at least 12 Å across.", "The LO–TO splitting is from Born charges and ε∞ found by perturbation theory in our DFT code with r²SCAN.", "The optical frequencies at Γ are without the shift of the longitudinal modes.", "The zone's boundary is listed only where a wave doubles the cell.", "The dispersion's lines are in the reciprocal axes of the conventional cell, and run from Γ up to the wave that doubles the primitive cell. A point with * is interpolated, which is least sure for the lowest branches, and can make a real mode imaginary. At ζ = 0 the longitudinal modes have their shift for that direction.", "A negative frequency is an imaginary one.", "The remaining notes are on the crystal's structure and ground state.", "The gap in r²SCAN is typically 20 to 30% too narrow, by our tests."], "caution": "Some of these results are doubtful; see the notes after them.", "values": {"has_imaginary_modes": true, "most_imaginary_frequency_cm-1": -81, "most_imaginary_at": "M", "highest_frequency_cm-1": 649, "optical_frequencies_at_gamma_cm-1": [-11, -11, 21, 21, 41, 41, 76, 78, 78, 82, 102, 102, 111, 111, 122, 122, 125, 126, 132, 152, 152, 162, 164, 174, 174, 203, 204, 234, 234, 235, 235, 333, 383, 460, 460, 460, 460, 553, 576], "highest_longitudinal_frequency_at_gamma_cm-1": 638, "frequencies_at_zone_boundary_cm-1": {"M": [-81, -81, -40, -40, 70, 70, 78, 78, 83, 83, 87, 87, 100, 100, 108, 108, 110, 110, 118, 118, 120, 120, 145, 145, 179, 179, 241, 241, 249, 249, 267, 267, 274, 274, 374, 374, 479, 479, 491, 491, 649, 649], "A": [-81, -81, -40, -40, 73, 73, 74, 74, 84, 84, 87, 87, 100, 100, 106, 106, 110, 110, 115, 115, 123, 123, 145, 145, 180, 180, 241, 241, 249, 249, 267, 267, 274, 274, 374, 374, 479, 479, 491, 491, 649, 649], "Z": [-10, -10, 21, 21, 22, 22, 29, 29, 31, 58, 84, 84, 96, 96, 108, 116, 116, 120, 120, 130, 132, 132, 152, 152, 164, 174, 174, 174, 203, 204, 234, 234, 235, 235, 383, 391, 460, 460, 460, 460, 553, 638], "X": [44, 44, 56, 56, 69, 69, 79, 79, 92, 92, 93, 93, 94, 94, 108, 108, 113, 113, 119, 119, 152, 152, 162, 162, 179, 179, 217, 217, 251, 251, 259, 259, 285, 285, 342, 342, 452, 452, 498, 498, 610, 610], "R": [44, 44, 56, 56, 71, 71, 78, 78, 89, 89, 93, 93, 94, 94, 108, 108, 113, 113, 123, 123, 149, 149, 162, 162, 179, 179, 217, 217, 251, 251, 259, 259, 285, 285, 342, 342, 452, 452, 498, 498, 610, 610]}, "dispersion_cm-1": {"(ζ, 0, 0)": {"ζ = 0": [-11, 0, 0, 0, 21, 21, 41, 41, 58, 76, 78, 82, 88, 102, 102, 111, 122, 122, 125, 126, 130, 132, 152, 157, 162, 164, 174, 174, 203, 204, 234, 234, 235, 322, 333, 383, 460, 460, 460, 538, 553, 576], "ζ = 1/4*": [35, 42, 42, 43, 48, 56, 66, 67, 68, 76, 86, 89, 96, 103, 107, 108, 109, 119, 121, 124, 135, 154, 156, 161, 163, 182, 194, 198, 223, 229, 242, 243, 295, 314, 329, 335, 459, 459, 479, 523, 583, 598], "ζ = 1/2": [44, 44, 56, 56, 69, 69, 79, 79, 92, 92, 93, 93, 94, 94, 108, 108, 113, 113, 119, 119, 152, 152, 162, 162, 179, 179, 217, 217, 251, 251, 259, 259, 285, 285, 342, 342, 452, 452, 498, 498, 610, 610]}, "(ζ, ζ, 0)": {"ζ = 0": [-11, 0, 0, 0, 21, 21, 41, 41, 58, 76, 78, 82, 88, 102, 102, 111, 122, 122, 125, 126, 130, 132, 152, 157, 162, 164, 174, 174, 203, 204, 234, 234, 235, 322, 333, 383, 460, 460, 460, 538, 553, 576], "ζ = 1/4": [-57, -23, 40, 56, 57, 62, 68, 68, 70, 74, 89, 94, 97, 102, 107, 109, 111, 114, 120, 124, 128, 164, 165, 168, 168, 176, 219, 222, 224, 229, 239, 244, 291, 302, 337, 354, 469, 469, 484, 510, 611, 619], "ζ = 1/2": [-81, -81, -40, -40, 70, 70, 78, 78, 83, 83, 87, 87, 100, 100, 108, 108, 110, 110, 118, 118, 120, 120, 145, 145, 179, 179, 241, 241, 249, 249, 267, 267, 274, 274, 374, 374, 479, 479, 491, 491, 649, 649]}, "(0, 0, ζ)": {"ζ = 0": [-11, -11, 0, 0, 0, 21, 21, 41, 41, 76, 78, 78, 99, 102, 102, 111, 111, 122, 122, 126, 132, 139, 152, 152, 162, 174, 174, 175, 203, 204, 234, 234, 235, 235, 383, 391, 460, 460, 460, 460, 553, 638], "ζ = 1/4*": [-10, -10, 13, 13, 20, 21, 21, 37, 37, 67, 81, 81, 99, 99, 104, 114, 114, 122, 122, 127, 132, 137, 152, 152, 163, 174, 174, 175, 203, 204, 234, 234, 235, 235, 383, 391, 460, 460, 460, 460, 553, 638], "ζ = 1/2": [-10, -10, 21, 21, 22, 22, 29, 29, 31, 58, 84, 84, 96, 96, 108, 116, 116, 120, 120, 130, 132, 132, 152, 152, 164, 174, 174, 174, 203, 204, 234, 234, 235, 235, 383, 391, 460, 460, 460, 460, 553, 638]}}, "density_of_states": {"bin_width_cm-1": 40, "percent_of_modes": [4, 15, 23, 11, 9, 6, 8, 3, 3, 1, 0, 5, 4, 1, 1, 3, 1], "percent_imaginary": 2.8}, "mean_frequency_cm-1": null, "zero_point_energy_meV_per_atom": null, "vibrational_entropy_J_per_K_mol_atoms": null, "isochoric_heat_capacity_J_per_K_mol_atoms": null}, "structure": {"origin_choice": 2, "cell": {"a": 4.42, "c": 15.29}, "sites": [["Ba", "2c", 0.25, 0.25, 0.092], ["Ba", "2c", 0.25, 0.25, 0.3411], ["Y", "2c", 0.25, 0.25, 0.7888], ["O", "2c", 0.25, 0.25, 0.9289], ["O", "4f", 0.75, 0.25, 0.233], ["Br", "2c", 0.25, 0.25, 0.5769]], "relaxed_in": "r²SCAN", "starting_structure": "a guess, made by putting other elements into another crystal's structure, and relaxing or resizing it with learned potentials"}, "ground_state": {"method": "r²SCAN", "program": "our DFT code", "energy_above_hull_meV_per_atom": 0, "magnetic_order": "none"}, "notes_on_the_results": {"notes": ["There are imaginary modes at 6 of the 8 wavevectors that were calculated. The lowest calculated mode is 81i cm⁻¹ at M. It has 68% of its kinetic energy on O and 30% on Ba, and moves the atoms mostly perpendicular to c. O moves furthest. So the crystal would distort at 0 K, unless zero-point motion prevents it. Heat can make such a structure stable, which harmonic phonons can't show.", "The sums over the modes don't count as values, since they need every mode to be real. With every imaginary mode, which is 2.8% of all, taken as a real one of the same size, the sums over the zone give a mean frequency of 200 cm⁻¹, a zero-point energy of 37.2 meV per atom, and at 298 K an entropy of 34.9 and a heat capacity of 22.4 J/(K·mol of atoms). The lowest gap in the spectrum runs from 391 to 452 cm⁻¹."]}, "run_times": {"this_property": ["Our DFT code, r²SCAN single point, 13 runs (14 atoms, 64 k-points): 22 to 50 s each on 4 vCPUs (Intel Xeon), summing to 6.5 min.", "Our DFT code, r²SCAN single point, 42 runs: from 8 s (28 atoms, 32 k-points) to 84 s (56 atoms, 16 k-points) on 16 vCPUs, summing to 22 min.", "Our DFT code, r²SCAN DFPT permittivity and Born charges with their ground state (14 atoms, 32 k-points, further k-points of its own for the field's response): 13 s on 16 vCPUs (Intel Xeon).", "phonopy, phonon spectrum and thermal properties from given force constants (14 atoms): 2 s on 4 vCPUs (AMD EPYC).", "phonopy, phonon density of states from given force constants (14 atoms): 2 s on 4 vCPUs (AMD EPYC).", "phonopy, phonon dispersion from given force constants (14 atoms): 2 s on 4 vCPUs (AMD EPYC).", "Together these used 6.5 vCPU-hours."]}}